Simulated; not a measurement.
{"material": "Pnma Sr₂Ge(001) on R-3m Ba₂NF(10-14)", "family": "junctions of semiconductors and insulators", "design": {"substrate": "Ba2NF", "film": "Sr2Ge", "fit": 1}, "method": "One abrupt interface between two stoichiometric slabs in vacuum, at 0 K, with the film strained to the substrate. Indices are on the axes of each space group's standard setting. Each crystal was relaxed beforehand in r²SCAN+rVV10 in VASP. The learned potential PET-MAD ranked its faces and endings, and with D3 chose the arrangement, and but for magnetic metals and some other magnets set the film's thinning and inner displacements and each slab's far face, which DFT holds as they are. r²SCAN+rVV10 in our DFT code (PAW, 480 eV, dipole correction) relaxed up to 6 Å on each side of the interface, and the same atoms of each slab alone, for up to three pairs of endings. The values are those of the pair with the highest work of separation less the cost of its two cuts, which is the potential's less what the bare slabs gain in DFT. Band edges are those of the unstrained bulk crystals in HSE06, plus any spin–orbit shift from r²SCAN in VASP, lined up by the atoms' potentials in each slab's middle, and followed to the interface along any field there.", "check_against_measurements": {"summary": "The valence offsets were compared with published measurements on 103 pairs, whatever face was measured, and the conduction offsets on 40, many of them derived from measured gaps. They were 0.91 and 0.93 eV off (root mean square). Half of the valence offsets were within 0.38 eV, but 19 missed by over 1 eV, and the worst by 3.9 eV. Sorted afterwards, those with a face that is said to be made neutral by a partly filled plane, or with a warning of a field, did no better than predicting no change, and those with a gap of over 6 eV were about 1.2 eV off. The work and the dipole are unchecked. About a fifth of the library was added after this comparison: most of its magnets, ordered alloys and semimetals, every crystal of over 24 atoms, and those with Pr, Nd or a noble gas.", "properties": {"valence offset": {"bar": "missed, with a mean error in a change of 0.92 eV, against a bar of 0.35 and 1.76 for predicting no change", "least_change_taken_as_resolved": "0.95 eV"}, "conduction offset": {"bar": "missed, with a mean error in a change of 0.70 eV, against a bar of 0.35 and 1.42 for predicting no change", "least_change_taken_as_resolved": "0.95 eV"}}}, "known_limit": "Our DFT code often warns that a k-mesh, which is shifted off Γ, lacks the crystal's symmetry. For 107 bulk crystals with that warning, the HSE06 gaps were within 0.1 eV of VASP's. Its effect on the slabs is untested.", "warnings": ["Nothing tests how far the two crystals would react in time, or whether this interface could be grown. Other faces, endings or oxygen contents can give very different values."], "substrate": {"formula": "Ba2NF", "space_group": "R-3m", "lattice_lengths_A": [3.977, 3.977, 19.709], "face": "(10-14)", "cells_in_the_ending": 1, "outer_planes_before_relaxing": "Ba₂NF, Ba₂NF at 2.9 Å", "on_the_relaxed_bare_face": "each element's outermost atom lies at a depth of 0.0 Å for Ba, 0.2 Å for F and 0.3 Å for N", "hse06_gap_eV": 1.84, "r2scan_rvv10_gap_without_spin_orbit_coupling_eV": 1.1, "spin_orbit_coupling_included": true, "bare_ionisation_energy_eV": 2.84, "bare_electron_affinity_eV": 1.0}, "film": {"formula": "Sr2Ge", "space_group": "Pnma", "lattice_lengths_A": [8.11, 5.14, 9.569], "face": "(001)", "cells_in_the_ending": 1, "outer_planes_before_relaxing": "Sr, SrGe at 0.8 Å, SrGe at 2.5 Å", "on_the_relaxed_bare_face": "each element's outermost atom lies at a depth of 0.0 Å for Sr and 0.8 Å for Ge", "note": "The lattice lengths are the unstrained crystal's, and the bare levels the strained film's.", "hse06_gap_eV": 0.78, "r2scan_rvv10_gap_without_spin_orbit_coupling_eV": 0.64, "spin_orbit_coupling_included": true, "bare_ionisation_energy_eV": 2.73, "bare_electron_affinity_eV": 1.95}, "fit": "3 cells of Sr₂Ge(001) on 4 of Ba₂NF(10-14), with [100] along [20-2-1], in 127.5 Å² and 218 atoms; the film is strained by +3.1% and −1.2% in the plane and −0.8% along its normal", "values": {"valence_offset_eV": 1.44, "conduction_offset_eV": 0.39, "work_of_separation_J_per_m2": 0.61, "shortest_distance_across_A": 2.53, "interface_dipole_eV": 1.33, "alignment": "staggered (type II), with the lower conduction edge in Ba₂NF and the higher valence edge in Sr₂Ge"}, "standard_errors": {}, "definitions": {"valence_offset_eV": "The film's valence edge less the substrate's.", "conduction_offset_eV": "The film's conduction edge less the substrate's.", "work_of_separation_J_per_m2": "The energy to part the interface into two relaxed slabs, with the film still strained.", "shortest_distance_across_A": "The shortest distance between an atom of the substrate and one of the film.", "interface_dipole_eV": "How far joining raises the film's levels against the substrate's, from where a common vacuum level puts them."}, "search": ["the learned potential PET-MAD, with D3's dispersion, relaxed 32 placings, and has a work of separation of 0.72 J/m² for this one", "Ba₂NF ends, before relaxing and in one cell of its face, in Ba₂NF, Ba₂NF at 2.9 Å", "Sr₂Ge ends, before relaxing and in one cell of its face, in Sr, SrGe at 0.8 Å, SrGe at 2.5 Å"], "other_endings": [], "bonding": "shortest distance across 2.53 Å (Sr–F, the film's atom first); contacts within 1.17 times their covalent radii and 0.7 Å of both atoms' shortest: Sr–F 2.4 per nm² at 2.53–2.71 Å, Sr–N 2.4 per nm² at 2.86–2.89 Å, Ge–Ba 3.1 per nm² at 3.41–3.54 Å", "structure": {"cell_A": [[0.0, 8.015, 0.0], [-15.907, 0.0, 0.0], [0.0, 0.0, 57.6]], "symbols": "Ba N F Ba Ba N F Ba Ba N F Ba Ba N F Ba Ba N F Ba Ba N F Ba Ba N F Ba Ba N F Ba Ba N F Ba Ba N F Ba Ba N F Ba Ba N F Ba Ba N F Ba Ba N F Ba Ba N F Ba Ba N F Ba Ba N F Ba Ba N F Ba Ba N F Ba Ba N F Ba Ba N F Ba Ba N F Ba Ba N F Ba Ba N F Ba Ba N F Ba Ba N F Ba Ba N F Ba Ba N F Ba Ba N F Ba Ba N F Ba Ba N F Ba Ba N F Ba Sr Ge Sr Sr Ge Sr Sr Ge Sr Sr Ge Sr Sr Ge Sr Sr Ge Sr Sr Ge Sr Sr Ge Sr Sr Ge Sr Sr Ge Sr Sr Ge Sr Sr Ge Sr Sr Ge Sr Sr Ge Sr Sr Ge Sr Sr Ge Sr Sr Ge Sr Sr Ge Sr Sr Ge Sr Sr Ge Sr Sr Ge Sr Sr Ge Sr Sr Ge Sr Sr Ge Sr Sr Ge Sr Sr Ge Sr Sr Ge Sr Sr Ge Sr Sr Ge Sr Sr Ge Sr", "substrate_atoms": 128, "positions_from_the_learned_potential_A": [[-11.93, 0.51, 6.54], [-9.94, 2.2, 6.89], [-9.93, 6.34, 6.73], [-7.96, 4.15, 6.77], [-9.95, 2.36, 9.44], [-7.95, 4.27, 9.46], [-7.95, 0.23, 9.34], [-9.94, 6.12, 9.56], [-11.93, 4.28, 12.26], [-9.94, 6.17, 12.34], [-9.94, 2.16, 12.34], [-7.95, 0.04, 12.42], [-9.94, 6.25, 15.08], [-7.95, 0.12, 15.16], [-7.95, 4.13, 15.16], [-9.94, 2.01, 15.24], [-11.93, 0.21, 17.9], [-9.94, 2.1, 17.98], [-9.94, 6.1, 17.98], [-7.95, 3.98, 18.06], [-9.94, 2.18, 20.73], [-7.95, 4.07, 20.81], [-7.95, 0.06, 20.81], [-9.94, 5.96, 20.89], [-11.96, 4.1, 23.51], [-10.0, 5.96, 23.67], [-9.97, 2.03, 23.81], [-7.96, 7.87, 23.73], [-9.92, 5.92, 26.26], [-11.77, 7.74, 26.75], [-12.28, 3.94, 26.67], [-9.92, 1.69, 26.62], [-7.95, 0.51, 6.54], [-5.96, 2.2, 6.89], [-5.95, 6.34, 6.73], [-3.98, 4.15, 6.77], [-5.97, 2.36, 9.44], [-3.98, 4.27, 9.46], [-3.97, 0.23, 9.34], [-5.97, 6.12, 9.56], [-7.95, 4.28, 12.26], [-5.97, 6.17, 12.34], [-5.97, 2.16, 12.34], [-3.98, 0.04, 12.42], [-5.97, 6.25, 15.08], [-3.98, 0.12, 15.16], [-3.98, 4.13, 15.16], [-5.97, 2.01, 15.24], [-7.95, 0.21, 17.9], [-5.97, 2.1, 17.98], [-5.97, 6.1, 17.98], [-3.98, 3.98, 18.06], [-5.97, 2.18, 20.73], [-3.98, 4.07, 20.81], [-3.98, 0.06, 20.81], [-5.97, 5.96, 20.89], [-7.95, 4.09, 23.47], [-5.91, 5.96, 23.67], [-5.93, 2.03, 23.81], [-4.0, 7.86, 23.78], [-5.98, 5.92, 26.26], [-7.94, 7.88, 26.27], [-7.94, 3.89, 26.76], [-6.01, 1.67, 26.62], [-3.97, 0.51, 6.54], [-1.98, 2.2, 6.89], [-1.98, 6.34, 6.73], [-0.01, 4.15, 6.77], [-1.99, 2.36, 9.44], [-0.0, 4.27, 9.46], [-15.9, 0.23, 9.34], [-1.99, 6.12, 9.56], [-3.98, 4.28, 12.26], [-1.99, 6.17, 12.34], [-1.99, 2.16, 12.34], [-0.0, 0.04, 12.42], [-1.99, 6.25, 15.08], [-0.0, 0.12, 15.16], [-0.0, 4.13, 15.16], [-1.99, 2.01, 15.24], [-3.98, 0.21, 17.9], [-1.99, 2.1, 17.98], [-1.99, 6.1, 17.98], [-0.0, 3.98, 18.06], [-1.99, 2.18, 20.73], [-0.0, 4.07, 20.81], [-0.0, 0.06, 20.81], [-1.99, 5.96, 20.89], [-3.94, 4.1, 23.51], [-1.98, 6.12, 23.67], [-2.01, 1.98, 23.87], [-15.91, 7.94, 23.71], [-1.91, 6.02, 26.25], [-4.12, 7.74, 26.76], [-3.58, 3.95, 26.68], [-1.94, 1.66, 26.78], [-15.9, 0.51, 6.54], [-13.91, 2.2, 6.89], [-13.91, 6.34, 6.73], [-11.94, 4.15, 6.77], [-13.92, 2.36, 9.44], [-11.93, 4.27, 9.46], [-11.93, 0.23, 9.34], [-13.92, 6.12, 9.56], [-15.91, 4.28, 12.26], [-13.92, 6.17, 12.34], [-13.92, 2.16, 12.34], [-11.93, 0.04, 12.42], [-13.92, 6.25, 15.08], [-11.93, 0.12, 15.16], [-11.93, 4.13, 15.16], [-13.92, 2.01, 15.24], [-15.91, 0.21, 17.9], [-13.92, 2.1, 17.98], [-13.92, 6.1, 17.98], [-11.93, 3.98, 18.06], [-13.92, 2.18, 20.73], [-11.93, 4.07, 20.81], [-11.93, 0.06, 20.81], [-13.92, 5.96, 20.89], [-15.9, 4.12, 23.49], [-13.94, 6.12, 23.68], [-13.9, 1.98, 23.86], [-11.91, 7.86, 23.8], [-13.99, 6.0, 26.25], [-15.89, 7.83, 26.73], [-15.89, 3.67, 26.07], [-13.99, 1.67, 26.79], [-10.58, 4.95, 51.06], [-7.93, 6.56, 50.26], [-7.94, 1.63, 50.44], [-10.59, 7.48, 48.67], [-10.59, 2.65, 48.68], [-7.93, 4.66, 47.83], [-7.93, 0.72, 46.42], [-10.58, 6.57, 45.67], [-10.58, 3.36, 45.51], [-7.93, 5.82, 43.98], [-7.93, 2.61, 43.82], [-10.58, 0.45, 43.07], [-10.58, 4.45, 41.67], [-7.93, 6.62, 40.92], [-7.93, 1.81, 40.76], [-10.58, 7.37, 39.23], [-10.58, 2.56, 39.07], [-7.93, 4.73, 38.32], [-7.93, 0.72, 36.92], [-10.58, 6.57, 36.17], [-10.58, 3.36, 36.01], [-7.93, 5.82, 34.48], [-7.93, 2.61, 34.33], [-10.57, 0.51, 33.48], [-10.53, 4.64, 32.19], [-7.95, 6.58, 31.44], [-7.93, 1.6, 31.22], [-11.0, 7.64, 29.28], [-10.57, 2.66, 29.82], [-7.94, 4.43, 29.17], [-15.88, 4.95, 51.06], [-13.24, 6.56, 50.26], [-13.24, 1.63, 50.44], [-15.89, 7.48, 48.67], [-15.89, 2.65, 48.68], [-13.24, 4.66, 47.83], [-13.23, 0.72, 46.42], [-15.88, 6.57, 45.67], [-15.88, 3.36, 45.51], [-13.23, 5.82, 43.98], [-13.23, 2.61, 43.82], [-15.88, 0.45, 43.07], [-15.88, 4.45, 41.67], [-13.23, 6.62, 40.92], [-13.23, 1.81, 40.76], [-15.88, 7.37, 39.23], [-15.88, 2.56, 39.07], [-13.23, 4.73, 38.32], [-13.23, 0.72, 36.92], [-15.88, 6.57, 36.17], [-15.88, 3.36, 36.01], [-13.23, 5.82, 34.48], [-13.23, 2.61, 34.33], [-15.88, 0.48, 33.54], [-15.89, 4.7, 32.06], [-13.28, 6.66, 31.36], [-13.32, 1.81, 31.34], [-15.89, 7.56, 29.33], [-15.89, 2.81, 29.59], [-12.95, 4.42, 29.07], [-5.28, 4.95, 51.06], [-2.63, 6.56, 50.26], [-2.64, 1.63, 50.44], [-5.28, 7.48, 48.67], [-5.29, 2.65, 48.68], [-2.63, 4.66, 47.83], [-2.63, 0.72, 46.42], [-5.28, 6.57, 45.67], [-5.28, 3.36, 45.51], [-2.63, 5.82, 43.98], [-2.63, 2.61, 43.82], [-5.28, 0.45, 43.07], [-5.28, 4.45, 41.67], [-2.63, 6.62, 40.92], [-2.63, 1.81, 40.76], [-5.28, 7.37, 39.23], [-5.28, 2.56, 39.07], [-2.63, 4.73, 38.32], [-2.63, 0.72, 36.92], [-5.28, 6.57, 36.17], [-5.28, 3.36, 36.01], [-2.63, 5.82, 34.48], [-2.63, 2.61, 34.33], [-5.28, 0.52, 33.49], [-5.35, 4.65, 32.19], [-2.6, 6.66, 31.36], [-2.55, 1.81, 31.34], [-4.88, 7.65, 29.27], [-5.3, 2.67, 29.82], [-2.92, 4.42, 29.07]], "relaxed_positions_A": [[-11.93, 0.51, 6.54], [-9.94, 2.2, 6.89], [-9.93, 6.34, 6.73], [-7.96, 4.15, 6.77], [-9.95, 2.36, 9.44], [-7.95, 4.27, 9.46], [-7.95, 0.23, 9.34], [-9.94, 6.12, 9.56], [-11.93, 4.28, 12.26], [-9.94, 6.17, 12.34], [-9.94, 2.16, 12.34], [-7.95, 0.04, 12.42], [-9.94, 6.25, 15.08], [-7.95, 0.12, 15.16], [-7.95, 4.13, 15.16], [-9.94, 2.01, 15.24], [-11.93, 0.21, 17.9], [-9.94, 2.1, 17.98], [-9.94, 6.1, 17.98], [-7.95, 3.98, 18.06], [-9.94, 2.18, 20.73], [-7.95, 4.07, 20.81], [-7.95, 0.06, 20.81], [-9.94, 5.96, 20.89], [-11.95, 4.13, 23.57], [-9.97, 5.96, 23.61], [-9.99, 2.07, 23.73], [-7.95, 7.97, 23.64], [-9.87, 6.03, 26.27], [-11.77, 7.75, 26.58], [-12.3, 3.92, 26.53], [-9.93, 1.76, 26.6], [-7.95, 0.51, 6.54], [-5.96, 2.2, 6.89], [-5.95, 6.34, 6.73], [-3.98, 4.15, 6.77], [-5.97, 2.36, 9.44], [-3.98, 4.27, 9.46], [-3.97, 0.23, 9.34], [-5.97, 6.12, 9.56], [-7.95, 4.28, 12.26], [-5.97, 6.17, 12.34], [-5.97, 2.16, 12.34], [-3.98, 0.04, 12.42], [-5.97, 6.25, 15.08], [-3.98, 0.12, 15.16], [-3.98, 4.13, 15.16], [-5.97, 2.01, 15.24], [-7.95, 0.21, 17.9], [-5.97, 2.1, 17.98], [-5.97, 6.1, 17.98], [-3.98, 3.98, 18.06], [-5.97, 2.18, 20.73], [-3.98, 4.07, 20.81], [-3.98, 0.06, 20.81], [-5.97, 5.96, 20.89], [-7.95, 4.12, 23.53], [-5.93, 5.97, 23.61], [-5.92, 2.07, 23.73], [-3.99, 7.94, 23.79], [-6.04, 6.03, 26.27], [-7.95, 8.03, 26.12], [-7.94, 3.9, 26.69], [-5.97, 1.76, 26.6], [-3.97, 0.51, 6.54], [-1.98, 2.2, 6.89], [-1.98, 6.34, 6.73], [-0.01, 4.15, 6.77], [-1.99, 2.36, 9.44], [-0.0, 4.27, 9.46], [-15.9, 0.23, 9.34], [-1.99, 6.12, 9.56], [-3.98, 4.28, 12.26], [-1.99, 6.17, 12.34], [-1.99, 2.16, 12.34], [0.0, 0.04, 12.42], [-1.99, 6.25, 15.08], [0.0, 0.12, 15.16], [0.0, 4.13, 15.16], [-1.99, 2.01, 15.24], [-3.98, 0.21, 17.9], [-1.99, 2.1, 17.98], [-1.99, 6.1, 17.98], [0.0, 3.98, 18.06], [-1.99, 2.18, 20.73], [0.0, 4.07, 20.81], [0.0, 0.06, 20.81], [-1.99, 5.96, 20.89], [-3.95, 4.14, 23.57], [-1.99, 6.14, 23.62], [-2.03, 2.0, 23.72], [-15.9, 8.04, 23.73], [-1.94, 6.06, 26.24], [-4.12, 7.75, 26.59], [-3.58, 3.92, 26.53], [-1.91, 1.69, 26.83], [-15.9, 0.51, 6.54], [-13.91, 2.2, 6.89], [-13.91, 6.34, 6.73], [-11.94, 4.15, 6.77], [-13.92, 2.36, 9.44], [-11.93, 4.27, 9.46], [-11.93, 0.23, 9.34], [-13.92, 6.12, 9.56], [-15.91, 4.28, 12.26], [-13.92, 6.17, 12.34], [-13.92, 2.16, 12.34], [-11.93, 0.04, 12.42], [-13.92, 6.25, 15.08], [-11.93, 0.12, 15.16], [-11.93, 4.13, 15.16], [-13.92, 2.01, 15.24], [-15.91, 0.21, 17.9], [-13.92, 2.1, 17.98], [-13.92, 6.1, 17.98], [-11.93, 3.98, 18.06], [-13.92, 2.18, 20.73], [-11.93, 4.07, 20.81], [-11.93, 0.06, 20.81], [-13.92, 5.96, 20.89], [-15.91, 4.17, 23.5], [-13.92, 6.13, 23.62], [-13.87, 2.0, 23.71], [-11.91, 7.93, 23.79], [-13.97, 6.05, 26.24], [-15.9, 7.87, 26.54], [-15.9, 3.5, 25.96], [-13.99, 1.69, 26.83], [-10.59, 4.97, 51.08], [-7.94, 6.59, 50.28], [-7.95, 1.66, 50.46], [-10.6, 7.5, 48.69], [-10.6, 2.67, 48.7], [-7.94, 4.68, 47.85], [-7.94, 0.74, 46.44], [-10.59, 6.59, 45.69], [-10.59, 3.38, 45.53], [-7.94, 5.84, 44.0], [-7.94, 2.64, 43.84], [-10.59, 0.47, 43.09], [-10.59, 4.48, 41.69], [-7.94, 6.64, 40.94], [-7.94, 1.83, 40.78], [-10.59, 7.39, 39.25], [-10.59, 2.58, 39.09], [-7.94, 4.75, 38.34], [-7.94, 0.74, 36.94], [-10.59, 6.59, 36.19], [-10.59, 3.38, 36.03], [-7.94, 5.84, 34.5], [-7.94, 2.64, 34.35], [-10.58, 0.53, 33.56], [-10.51, 4.62, 32.23], [-7.94, 6.54, 31.42], [-7.94, 1.58, 31.29], [-10.97, 7.64, 29.36], [-10.58, 2.65, 29.83], [-7.94, 4.36, 29.18], [-15.89, 4.97, 51.08], [-13.25, 6.59, 50.28], [-13.25, 1.66, 50.46], [-15.9, 7.5, 48.69], [-15.9, 2.67, 48.7], [-13.25, 4.68, 47.85], [-13.24, 0.74, 46.44], [-15.89, 6.59, 45.69], [-15.89, 3.38, 45.53], [-13.24, 5.84, 44.0], [-13.24, 2.64, 43.84], [-15.89, 0.47, 43.09], [-15.89, 4.48, 41.69], [-13.24, 6.64, 40.94], [-13.24, 1.83, 40.78], [-15.89, 7.39, 39.25], [-15.89, 2.58, 39.09], [-13.24, 4.75, 38.34], [-13.24, 0.74, 36.94], [-15.89, 6.59, 36.19], [-15.89, 3.38, 36.03], [-13.24, 5.84, 34.5], [-13.24, 2.64, 34.35], [-15.89, 0.49, 33.62], [-15.89, 4.67, 32.12], [-13.29, 6.65, 31.37], [-13.32, 1.8, 31.38], [-15.9, 7.54, 29.39], [-15.89, 2.79, 29.59], [-12.97, 4.4, 29.1], [-5.29, 4.97, 51.08], [-2.64, 6.59, 50.28], [-2.65, 1.66, 50.46], [-5.29, 7.5, 48.69], [-5.3, 2.67, 48.7], [-2.64, 4.68, 47.85], [-2.64, 0.74, 46.44], [-5.29, 6.59, 45.69], [-5.29, 3.38, 45.53], [-2.64, 5.84, 44.0], [-2.64, 2.64, 43.84], [-5.29, 0.47, 43.09], [-5.29, 4.48, 41.69], [-2.64, 6.64, 40.94], [-2.64, 1.83, 40.78], [-5.29, 7.39, 39.25], [-5.29, 2.58, 39.09], [-2.64, 4.75, 38.34], [-2.64, 0.74, 36.94], [-5.29, 6.59, 36.19], [-5.29, 3.38, 36.03], [-2.64, 5.84, 34.5], [-2.64, 2.64, 34.35], [-5.29, 0.53, 33.56], [-5.37, 4.63, 32.23], [-2.59, 6.65, 31.37], [-2.56, 1.8, 31.38], [-4.9, 7.64, 29.34], [-5.3, 2.65, 29.83], [-2.91, 4.41, 29.1]], "largest_force_eV_per_A": 0.04}, "run_times": ["structure search with the learned potential PET-MAD and D3 (218 atoms): 303 s on 16 vCPUs (AMD EPYC).", "r²SCAN+rVV10 potentials and edges of a bulk crystal in our DFT code, 2 runs (4 to 12 atoms): 5 to 7 s each on 16 vCPUs (AMD EPYC).", "HSE06 band edges of a bulk crystal in our DFT code, 2 runs (4 to 12 atoms): 5 to 15 s each on 16 vCPUs (AMD EPYC, Intel Xeon).", "r²SCAN+rVV10 relaxation of a slab in our DFT code (218 atoms): 2,487 s on 60 vCPUs (Intel Xeon).", "r²SCAN+rVV10 single point of a slab in our DFT code (218 atoms): 1,609 s on 60 vCPUs (Intel Xeon).", "r²SCAN+rVV10 relaxation of a slab in our DFT code, 2 runs (90 to 128 atoms): 150 to 304 s each on 16 vCPUs (Intel Xeon).", "r²SCAN+rVV10 single point of a slab in our DFT code, 2 runs (90 to 128 atoms): 143 to 241 s each on 16 vCPUs (Intel Xeon).", "r²SCAN+rVV10 relaxation of a slab in our DFT code, with no result as it stopped with an error, 2 runs: 463 to 470 s each on 16 vCPUs (Intel Xeon)."]}